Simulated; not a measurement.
{"series": "Adsorption of SiH2I2 on the bare nonpolar faces of hexagonal semiconductors", "what_changes": "the compound", "about": "These values are gathered from the members' own records, and the series may have further members that aren't given here. A pair of members is compared in the methods that have both. The methods disagree on it if two put it in opposite orders, each by more than any stated margin, and it's otherwise too close to tell if one is within that margin. Signs are counted likewise. A percentage is null where the mean size is within the margin. Agreement between methods doesn't show that they're right.", "quantities": [{"quantity": "adsorption energy, in eV", "methods_and_checks": ["Plane-wave PAW DFT, with one adsorbate in a periodic slab's cell. A learned potential proposed the poses, r²SCAN+rVV10 relaxed the best, and the other functionals took its lowest structure, which they relaxed again on metals and left as it was elsewhere, so another form may be lower in them. Each value is for the lowest structure found in which the adsorbate stays whole, counted from the clean slab and the free adsorbate, and is negative for binding. A member that reacted in every start, or in effect in its lowest structure, is missing. Reactions weren't searched for and no barrier was calculated, so a member with no remark on a lower product may be only metastable too. Members can also differ in their cell, as each one's coverage shows, and unlike surfaces in their slab's thickness and in how fully they're ended."], "members": [{"member": "bare AlN(10-10)", "note": "1.1 per nm²; Si bonded to the surface's N at 1.73 Å; the search also met a lower product of a reaction, at -3.90 eV in r²SCAN+rVV10; its class is unchecked against measurements", "r²SCAN+rVV10": -3.29, "rev-vdW-DF2": -2.99, "RPBE-D3": -3.09, "HSE06-D3": -3.77, "ωB97M-V": -3.33}, {"member": "bare GaN(10-10)", "note": "1.0 per nm²; I bonded to the surface's Ga at 3.00 Å; the search also met a lower product of a reaction, at -3.57 eV in r²SCAN+rVV10; its class is unchecked against measurements", "r²SCAN+rVV10": -1.03, "rev-vdW-DF2": -0.89, "RPBE-D3": -0.94, "HSE06-D3": -1.32, "ωB97M-V": -1.08}, {"member": "bare wurtzite ZnO(10-10)", "note": "0.7 per nm²; I bonded to the surface's Zn at 2.87 Å; the search also met a lower product of a reaction, at -3.29 eV in r²SCAN+rVV10; its class is unchecked against measurements", "r²SCAN+rVV10": -1.1, "rev-vdW-DF2": -0.93, "RPBE-D3": -0.97, "HSE06-D3": -1.26, "ωB97M-V": -1.07}], "agreement": {"margin": 0.05, "all methods": {"on_each_member's_sign": {"agree": 3, "disagree": 0}, "on_each_pair's_order": {"agree": 2, "disagree": 1}}, "rev-vdW-DF2 against r²SCAN+rVV10": {"on_each_member's_sign": {"agree": 3, "disagree": 0}, "on_each_pair's_order": {"agree": 2, "disagree": 0, "too_close_to_tell": 1}, "mean_difference": 0.203, "mean_absolute_difference_as_percent_of_the_mean_size": 11.3, "mean_absolute_difference_in_changes_between_members_as_percent_of_their_mean_size": 7.1}, "RPBE-D3 against r²SCAN+rVV10": {"on_each_member's_sign": {"agree": 3, "disagree": 0}, "on_each_pair's_order": {"agree": 2, "disagree": 0, "too_close_to_tell": 1}, "mean_difference": 0.14, "mean_absolute_difference_as_percent_of_the_mean_size": 7.7, "mean_absolute_difference_in_changes_between_members_as_percent_of_their_mean_size": 4.9}, "HSE06-D3 against r²SCAN+rVV10": {"on_each_member's_sign": {"agree": 3, "disagree": 0}, "on_each_pair's_order": {"agree": 2, "disagree": 1}, "mean_difference": -0.31, "mean_absolute_difference_as_percent_of_the_mean_size": 17.2, "mean_absolute_difference_in_changes_between_members_as_percent_of_their_mean_size": 14.2}, "ωB97M-V against r²SCAN+rVV10": {"on_each_member's_sign": {"agree": 3, "disagree": 0}, "on_each_pair's_order": {"agree": 2, "disagree": 0, "too_close_to_tell": 1}, "mean_difference": -0.02, "mean_absolute_difference_as_percent_of_the_mean_size": 2.2, "mean_absolute_difference_in_changes_between_members_as_percent_of_their_mean_size": 3.5}}}]}